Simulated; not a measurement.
{"material": "Fm-3m LaAs(100) on P4₂/nmc ZrO₂(001)", "family": "junctions of semiconductors and insulators", "design": {"substrate": "ZrO2 P4_2/nmc", "film": "LaAs", "fit": 1}, "method": "Our DFT code. r²SCAN+rVV10 with PAW at 480 eV and a dipole correction, on two stoichiometric slabs that meet at one interface, in vacuum. A metal's slab is about 12 Å thick, and another's about 18 to 22 Å, or less in the densest crystals. The learned potential PET-MAD, with D3, thins the strained film, relaxes each slab's far face, and searches the placings of a few stored endings. It moves a magnetic metal, and some other magnets, only as a whole, and those thin as a usual metal does. For up to three pairs of endings, DFT then relaxes up to 6 Å on each side of the interface, with the rest of the film rigid, and the same atoms of each slab alone. The values are those of the pair with the highest work of separation less the cost of its two cuts, which is the potential's less what the bare slabs gain in DFT. Band edges are the unstrained bulk crystals' in HSE06, plus spin–orbit shifts from r²SCAN in VASP where an element is as heavy as Cu (in a magnet, only with Se, Br, Te or I). They are lined up by the atoms' potentials in each slab's middle, and followed to the interface along any field there. Where a metal's carriers enter r²SCAN's own bands, they are read just behind the relaxed atoms. The crystals were relaxed once beforehand in VASP's r²SCAN+rVV10, and PET-MAD ranked their faces.", "check_against_measurements": {"summary": "The valence offsets were compared with published measurements on 103 pairs, whatever face was measured, and the conduction offsets on 40, many of them derived from measured gaps. They were 0.91 and 0.93 eV off (root mean square). Half of the valence offsets were within 0.38 eV, but 19 missed by over 1 eV, and the worst by 3.9 eV. Sorted afterwards, those with a face that is said to be made neutral by a partly filled plane, or with a warning of a field, did no better than predicting no change, and those with a gap of over 6 eV were about 1.2 eV off. The work and the dipole are unchecked. About a fifth of the library was added after this comparison: most of its magnets, ordered alloys and semimetals, every crystal of over 24 atoms, and those with Pr, Nd or a noble gas.", "properties": {"valence offset": {"bar": "missed, with a mean error in a change of 0.92 eV, against a bar of 0.35 and 1.76 for predicting no change", "least_change_taken_as_resolved": "0.95 eV"}, "conduction offset": {"bar": "missed, with a mean error in a change of 0.70 eV, against a bar of 0.35 and 1.42 for predicting no change", "least_change_taken_as_resolved": "0.95 eV"}}}, "known_limit": "Our DFT code often warns that a k-mesh, which is shifted off Γ, lacks the crystal's symmetry. For 107 bulk crystals with that warning, the HSE06 gaps were within 0.1 eV of VASP's. Its effect on the slabs is untested.", "no_result": "LaAs has no gap in HSE06 with spin–orbit coupling.", "run_times": ["r²SCAN+rVV10 potentials and edges of a bulk crystal in our DFT code, 2 runs (2 to 6 atoms): 4 to 5 s each on 16 vCPUs (AMD EPYC).", "HSE06 band edges of a bulk crystal in our DFT code, 2 runs (2 to 6 atoms): 5 to 6 s each on 16 vCPUs (AMD EPYC).", "structure search with the learned potential PET-MAD and D3 (248 atoms): 821 s on 16 vCPUs (AMD EPYC)."]}